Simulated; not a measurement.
{"title": "Diffusion of Ge through orthorhombic MoN, as an interstitial", "series": ["Ge in conducting nitrides, between the sites", "Guests in orthorhombic MoN, between the sites"], "method": "Plane-wave PAW DFT in our DFT code, in a neutral periodic cell of the ideal crystal, of fixed size, at 0 K, with no zero-point energy or spin–orbit coupling. The learned potential PET-OMat-S 1.0 proposed starting structures, and gives none of the values. r²SCAN relaxed them with quicker settings: a 2×2×2 k-mesh, a smearing of 0.2 eV, coarser grids, larger cores for a host's late metals, and plane waves that fade out around 390 eV. r²SCAN's energies are single points at those structures, on a 7×7×6 mesh (interpolated from a coarser one) with that cutoff at 510 eV and a search for lower electronic and magnetic states, and are extrapolated from a smearing of 0.1 eV to none. PBEsol, RPBE and optB86b-vdW gave single points on the coarse mesh, with spin only where r²SCAN has moments and with those structures stretched to each one's own lattice, and take r²SCAN's correction for the mesh.", "search": "The potential found 26 forms and tried 132 paths between them. r²SCAN then made 32 relaxations, screened the saddles that could matter by single points, and made 33 climbing-image elastic bands, from bent starts. No saddle's vibrations were calculated. The search lets the guest push out a host atom that stays near, but adds no other defect to the ideal crystal. This is diffusion through the perfect lattice, while in a real film grain boundaries are often much faster.", "definitions": "The migration barrier is the highest saddle of the lowest path found on which the guest can travel without end, over the defect's lowest form. The highest saddle over the guest's own element is the solution energy plus the barrier. The guest comes from diamond-cubic Ge. A relaxation volume is by how much the defect would swell the crystal at a fixed shape (which the bulk modulus also assumes), and directions are on the conventional cell's three axes.", "known_errors": "Interstitials' barriers in compounds haven't been checked against measurements. In tests, a final mesh 1.6 times as dense moved 9 barriers by 0.01 eV on average (0.4% of their size, and 0.03 eV at most), and 21 vacancies' formation energies by 0.03 eV on average (1.4% of their size, and 0.13 eV at most). Cells of twice the size moved 14 barriers by 0.09 eV on average (3.0% of their size, and 0.39 eV at most), and 12 vacancies' formation energies by 0.07 eV on average (2.3% of their size, and 0.29 eV at most). VASP in our DFT code's place moved 7 barriers by 0.01 eV on average (0.3% of their size, and 0.02 eV at most), and 4 vacancies' formation energies by 0.01 eV on average (0.3% of their size, and 0.02 eV at most). The search can miss a lower path or form. Of 53 routes that a test searched again, twice as hard and with other potentials, 4 ended with a saddle or a resting form over 0.1 eV lower, and 2 with one that much higher, by up to 23% of the barrier. ", "doubts": ["Some of these results are doubtful; see the notes after them."], "host": {"name": "orthorhombic MoN", "structure": "MnP type, a distortion of the NiAs stacking, as a model of the hexagonal δ phase, which is unstable at 0 K in r²SCAN", "space_group": "Pnma (62)", "r²SCAN lattice constants, Å": [5.619, 2.854, 5.016], "r²SCAN bulk modulus, GPa": 355, "supercell": "96 sites, at least 10.24 Å from their images", "formation energy, eV per atom": {"r²SCAN": -0.51, "PBEsol": -0.61, "RPBE": -0.22, "optB86b-vdW": -0.59}, "r²SCAN mean Bader charges, e": {"Mo": 1.48, "N": -1.48}, "r²SCAN chemical potentials, in eV from the pure elements'": {"Mo-rich": {"Mo": 0.0, "N": -1.03}, "N-rich": {"Mo": -1.03, "N": 0.0}}}, "values": {"migration barrier, eV": {"r²SCAN": 2.91, "PBEsol": 3.2, "RPBE": 2.95, "optB86b-vdW": 3.06}, "solution energy, eV": {"r²SCAN": 7.44, "PBEsol": 6.88, "RPBE": 6.66, "optB86b-vdW": 6.92}, "highest saddle over the guest's own element, eV": {"r²SCAN": 10.35, "PBEsol": 10.07, "RPBE": 9.61, "optB86b-vdW": 9.98}, "directions": "That barrier is for travel along [0 1 0] or any equivalent.", "migration barrier within the (1 0 0) plane or any equivalent, eV": {"r²SCAN": 2.95, "PBEsol": 3.25, "RPBE": 3.01, "optB86b-vdW": 3.11}, "migration barrier in all three dimensions (an upper bound), eV": {"r²SCAN": 3.37, "PBEsol": 3.96, "RPBE": 3.39, "optB86b-vdW": 3.66}, "with the guest never resting on a host atom's site": {"lowest such form over the lowest of all, eV": {"r²SCAN": 1.82, "PBEsol": 2.33, "RPBE": 2.0, "optB86b-vdW": 2.15}, "migration barrier from that form, eV": {"r²SCAN": 3.35, "PBEsol": 2.96, "RPBE": 2.97, "optB86b-vdW": 3.03}}, "agreement": "r²SCAN, PBEsol, RPBE and optB86b-vdW put the migration barrier from 2.91 to 3.20 eV, a spread of 10% of r²SCAN's value."}, "rates": {"about": "Each is log₁₀ of a rate in s⁻¹, as ν exp(−E/kT) with that functional's energy. ν is 3.9 THz, the frequency in a sine-shaped well of the limiting hop's r²SCAN height, length and mass. That leaves out the entropy and the number of equivalent hops, which can add two or more decades, and an error of 0.1 eV is 0.75 decades at 400 °C.", "one interstitial's passages over the highest saddle": {"100 °C": {"r²SCAN": -26.7, "PBEsol": -30.6, "RPBE": -27.2, "optB86b-vdW": -28.7}, "400 °C": {"r²SCAN": -9.2, "PBEsol": -11.3, "RPBE": -9.5, "optB86b-vdW": -10.3}, "800 °C": {"r²SCAN": -1.1, "PBEsol": -2.4, "RPBE": -1.3, "optB86b-vdW": -1.8}}}, "the lowest form, in r²SCAN": {"form": "The guest is on a site of N, 0.05 Å from its centre. Empty or shared site: N (3.4 Å from the guest). An atom of N (2.7 Å from the guest) lies off the sites, 1.35 Å from an atom of N. An atom of N (3.9 Å from the guest) lies off the sites, 1.35 Å from an atom of N.", "guest's nearest atoms' distances, Å": {"Mo": [2.37, 2.38, 2.38, 2.38, 2.39, 2.4], "N": [2.68, 2.83, 2.91, 2.93, 2.94, 2.96, 3.02]}, "guest's Bader charge, e": -0.55, "guest's Bader volume, Å³": 13.5, "guest's moment, μB": 0.0, "relaxation volume, Å³": 22.0, "atoms around the guest (x y z from it, Å)": "Mo -1.44 1.54 1.07; Mo -1.40 0.04 -1.92; Mo 1.53 -1.63 0.80; Mo 1.49 -0.26 -1.85; Mo -1.41 -1.62 1.05; Mo 1.43 1.56 1.13; N 2.18 1.36 -0.78; N -0.03 2.83 0.02; N -0.04 -2.91 -0.02; N 0.12 -1.49 2.52; N 0.14 1.39 -2.59; N 0.03 -1.49 -2.55; N 0.00 1.43 2.65; N -2.68 1.41 -0.78; N -2.69 -1.48 -0.86; N 2.80 -0.03 1.70; N -2.82 -0.06 1.74; N 2.96 -1.43 -0.79"}, "the highest saddle, in r²SCAN": {"on a hop in which": "the guest moves 1.75 Å and an atom of N moves 1.19 Å", "guest's nearest atoms' distances, Å": {"N": [1.75], "Mo": [2.22, 2.23]}, "guest's Bader charge, e": 0.63, "guest's Bader volume, Å³": 10.3, "guest's moment, μB": 0.0, "relaxation volume, Å³": 23.3, "atoms around the guest (x y z from it, Å)": "N 1.51 0.74 -0.48; Mo -1.27 1.08 1.47; Mo -1.13 -0.88 -1.71; N 0.43 -0.77 2.10; N 0.65 -2.28 -0.42; Mo 1.93 0.77 1.49; N -2.51 -0.70 0.35; Mo 1.95 -0.92 -1.52; Mo -1.00 -2.25 1.09; Mo -1.06 2.16 -1.21; N 0.38 2.15 2.10; N 0.44 -0.75 -3.04; Mo 1.87 -2.23 1.37; N -2.34 0.72 -2.21; N 3.19 -0.80 0.41; Mo 1.93 2.32 -1.48; N -2.59 2.19 0.36"}, "path": {"about": "Energies here are r²SCAN's with the quicker settings, over form A, which is the lowest with the final ones. These hops can be repeated without end, and each round advances the guest by 2.85 Å along [0 1 0] on average.", "forms": {"A": {"energy, eV": 0.0, "form": "The guest is on a site of N, 0.05 Å from its centre. Empty or shared site: N (3.4 Å from the guest). An atom of N (2.7 Å from the guest) lies off the sites, 1.35 Å from an atom of N. An atom of N (3.9 Å from the guest) lies off the sites, 1.35 Å from an atom of N."}, "B": {"energy, eV": 1.8, "form": "The guest lies off the sites, 0.72 Å from the nearest. Empty or shared site: Mo (0.7 Å from the guest). An atom of Mo (2.3 Å from the guest) lies off the sites, 1.91 Å from an atom of N."}, "C": {"energy, eV": 2.18, "form": "The guest lies off the sites, 1.58 Å from the nearest."}, "D": {"energy, eV": 2.42, "form": "The guest is on a site of N, 0.52 Å from its centre. An atom of N lies off the sites, 1.73 Å from the guest."}}, "hops": [{"from": "B", "to": "C", "in which": "the guest moves 1.48 Å and an atom of Mo moves 1.34 Å", "top, eV": 2.91}, {"from": "C", "to": "D", "in which": "the guest moves 1.75 Å and an atom of N moves 1.19 Å", "top, eV": 2.93}, {"from": "D", "to": "C", "in which": "the guest moves 1.75 Å and an atom of N moves 1.19 Å", "top, eV": 2.93}, {"from": "C", "to": "B", "in which": "the guest moves 1.48 Å and an atom of Mo moves 1.34 Å", "top, eV": 2.91}]}, "notes_on_the_results": {"doubts": ["With the quicker settings the perfect supercell distorts by itself, and gains 0.07 eV. Its defects may distort it differently, so their energies are uncertain by about that much."]}, "run_times": ["r²SCAN relaxation of the perfect supercell, in our DFT code (96 atoms): 48 s on 16 vCPUs (AMD EPYC).", "r²SCAN single points at the full cutoff, on the fine mesh with a search for lower electronic states, and on the coarse mesh, in our DFT code (96 atoms): 607 s on 16 vCPUs (AMD EPYC).", "single points in PBEsol, RPBE, optB86b-vdW, in our DFT code (96 atoms): 63 s on 8 vCPUs (AMD EPYC).", "relaxations of a reference crystal or molecule in each functional, in our DFT code, 8 runs (1 to 8 atoms): 6 to 66 s each on 8 vCPUs (AMD EPYC).", "a search for forms and paths with the learned potential PET-OMat-S 1.0, which only proposes structures (97 atoms): 1,403 s on 8 vCPUs (Intel Xeon).", "a stretch of the search for the lowest path, which is many r²SCAN relaxations and elastic bands, in our DFT code (97 atoms): 721 s on one H100.", "r²SCAN single points at the full cutoff, on the fine mesh with a search for lower electronic states, and on the coarse mesh, in our DFT code, 9 runs (97 atoms): 30 to 38 s each on one H100.", "single points in PBEsol, RPBE, optB86b-vdW, in our DFT code (97 atoms): 55 s on one H100."]}